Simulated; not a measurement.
{"material": "R-3m Bi₂Te₂S(0001) on R-3m Bi₂Se₃(0001)", "family": "junctions of semiconductors and insulators", "design": {"substrate": "Bi2Se3", "film": "Bi2Te2S", "fit": 1}, "method": "One abrupt interface between two stoichiometric slabs in vacuum, at 0 K, with the film strained to the substrate. Indices are on the axes of each space group's standard setting. Each crystal was relaxed beforehand in r²SCAN+rVV10 in VASP. The learned potential PET-MAD ranked its faces and endings, and with D3 chose the arrangement, and but for magnetic metals and some other magnets set the film's thinning and inner displacements and each slab's far face, which DFT holds as they are. r²SCAN+rVV10 in our DFT code (PAW, 480 eV, dipole correction) relaxed up to 6 Å on each side of the interface, and the same atoms of each slab alone, for up to three pairs of endings. The values are those of the pair with the highest work of separation less the cost of its two cuts, which is the potential's. Band edges are those of the unstrained bulk crystals in HSE06, plus any spin–orbit shift, lined up by the atoms' potentials in each slab's middle, and followed to the interface along any field there. The spin–orbit shifts of Bi₂Se₃ and Bi₂Te₂S are HSE06's own, on that build. They're how far the whole zone's edges move, against the mean potential, when the coupling is turned on.", "check_against_measurements": {"summary": "The valence offsets were compared with published measurements on 103 pairs, whatever face was measured, and the conduction offsets on 40, many of them derived from measured gaps. They were 0.91 and 0.93 eV off (root mean square). Half of the valence offsets were within 0.38 eV, but 19 missed by over 1 eV, and the worst by 3.9 eV. Sorted afterwards, those with a face that is said to be made neutral by a partly filled plane, or with a warning of a field, did no better than predicting no change, and those with a gap of over 6 eV were about 1.2 eV off. The work and the dipole are unchecked. About a fifth of the library was added after this comparison: most of its magnets, ordered alloys and semimetals, every crystal of over 24 atoms, and those with Pr, Nd or a noble gas.", "properties": {"valence offset": {"bar": "missed, with a mean error in a change of 0.92 eV, against a bar of 0.35 and 1.76 for predicting no change", "least_change_taken_as_resolved": "0.95 eV"}, "conduction offset": {"bar": "missed, with a mean error in a change of 0.70 eV, against a bar of 0.35 and 1.42 for predicting no change", "least_change_taken_as_resolved": "0.95 eV"}}}, "known_limit": "Our DFT code often warns that a k-mesh, which is shifted off Γ, lacks the crystal's symmetry. For 107 bulk crystals with that warning, the HSE06 gaps were within 0.1 eV of VASP's. Its effect on the slabs is untested.", "warnings": ["Nothing tests how far the two crystals would react in time, or whether this interface could be grown. Other faces, endings or oxygen contents can give very different values."], "caution": "Some of these results are doubtful; see the notes after them.", "substrate": {"formula": "Bi2Se3", "space_group": "R-3m", "lattice_lengths_A": [4.148, 4.148, 29.205], "face": "(0001)", "cells_in_the_ending": 1, "outer_planes_before_relaxing": "Se, Bi at 1.6 Å", "on_the_relaxed_bare_face": "each element's outermost atom lies at a depth of 0.0 Å for Se and 1.5 Å for Bi", "hse06_gap_eV": null, "r2scan_rvv10_gap_without_spin_orbit_coupling_eV": 0.57, "spin_orbit_coupling_included": true, "bare_ionisation_energy_eV": null, "bare_electron_affinity_eV": null}, "film": {"formula": "Bi2Te2S", "space_group": "R-3m", "lattice_lengths_A": [4.259, 4.259, 30.581], "face": "(0001)", "cells_in_the_ending": 1, "outer_planes_before_relaxing": "Te, Bi at 1.8 Å", "on_the_relaxed_bare_face": "each element's outermost atom lies at a depth of 0.0 Å for Te, 1.8 Å for Bi and 3.6 Å for S", "note": "The lattice lengths are the unstrained crystal's, and the bare levels the strained film's.", "hse06_gap_eV": 0.14, "r2scan_rvv10_gap_without_spin_orbit_coupling_eV": 0.61, "spin_orbit_coupling_included": true, "bare_ionisation_energy_eV": 5.26, "bare_electron_affinity_eV": 5.13}, "fit": "1 cell of Bi₂Te₂S(0001) on 1 of Bi₂Se₃(0001), with [2-1-10] along [1-210], in 14.9 Å² and 30 atoms; the film is strained by −2.6% and −2.6% in the plane and +3.0% along its normal", "values": {"valence_offset_eV": null, "conduction_offset_eV": null, "work_of_separation_J_per_m2": 0.3, "shortest_distance_across_A": 3.77, "interface_dipole_eV": null, "alignment": null}, "standard_errors": {}, "definitions": {"valence_offset_eV": "The film's valence edge less the substrate's.", "conduction_offset_eV": "The film's conduction edge less the substrate's.", "work_of_separation_J_per_m2": "The energy to part the interface into two relaxed slabs, with the film still strained.", "shortest_distance_across_A": "The shortest distance between an atom of the substrate and one of the film.", "interface_dipole_eV": "How far joining raises the film's levels against the substrate's, from where a common vacuum level puts them."}, "search": ["the learned potential PET-MAD, with D3's dispersion, relaxed 32 placings, and has a work of separation of 0.34 J/m² for this one", "Bi₂Se₃ ends, before relaxing and in one cell of its face, in Se, Bi at 1.6 Å", "Bi₂Te₂S ends, before relaxing and in one cell of its face, in Te, Bi at 1.8 Å"], "other_endings": [], "bonding": "shortest distance across 3.77 Å (Te–Se, the film's atom first); contacts within 1.17 times their covalent radii and 0.7 Å of both atoms' shortest: none", "structure": {"cell_A": [[4.148, 0.0, 0.0], [-2.074, 3.592, 0.0], [0.0, 0.0, 71.68]], "symbols": "Se Bi Se Bi Se Se Bi Se Bi Se Se Bi Se Bi Se Te Bi S Bi Te Te Bi S Bi Te Te Bi S Bi Te", "substrate_atoms": 15, "positions_from_the_learned_potential_A": [[0.01, 0.01, 7.1], [2.08, 1.2, 8.64], [0.01, 2.4, 10.58], [-0.0, 0.0, 12.5], [2.07, 1.2, 14.06], [-0.0, 2.39, 16.8], [-0.0, 0.0, 18.36], [2.07, 1.2, 20.3], [-0.0, 2.39, 22.23], [0.0, 0.0, 23.79], [2.07, 1.2, 26.54], [-0.0, 2.39, 28.1], [2.07, 3.59, 30.04], [2.06, 1.19, 31.94], [-0.01, 2.39, 33.48], [0.0, 2.4, 64.58], [2.07, 1.2, 62.75], [2.08, 3.59, 60.97], [0.0, 2.39, 59.19], [2.07, 1.19, 57.36], [2.07, 3.59, 54.09], [0.0, 2.39, 52.26], [2.07, 1.19, 50.48], [2.07, 3.59, 48.7], [0.0, 2.39, 46.87], [2.07, 1.19, 43.59], [2.07, 3.59, 41.76], [0.0, 2.39, 40.0], [2.08, 1.2, 38.19], [0.01, 0.0, 36.38]], "relaxed_positions_A": [[0.01, 0.01, 7.1], [2.08, 1.2, 8.64], [0.01, 2.4, 10.58], [0.0, 0.0, 12.5], [2.07, 1.2, 14.06], [0.0, 2.39, 16.8], [0.0, 0.0, 18.36], [2.07, 1.2, 20.3], [0.0, 2.39, 22.23], [0.0, 0.0, 23.79], [2.07, 1.2, 26.54], [0.0, 2.39, 28.1], [2.07, 3.59, 30.02], [2.07, 1.2, 31.94], [-0.0, 2.39, 33.5], [0.0, 2.41, 64.61], [2.07, 1.21, 62.78], [2.07, 3.59, 61.0], [-0.0, 2.4, 59.22], [2.07, 1.2, 57.39], [2.07, 3.59, 54.12], [-0.0, 2.4, 52.29], [2.07, 1.2, 50.51], [2.07, 3.59, 48.73], [-0.0, 2.4, 46.9], [2.07, 1.2, 43.62], [2.07, 3.59, 41.79], [0.0, 2.39, 40.01], [2.08, 1.2, 38.23], [0.0, -0.0, 36.41]], "largest_force_eV_per_A": 0.043}, "notes_on_the_results": {"warnings": ["Over the whole zone, and with spin–orbit coupling, HSE06 leaves Bi₂Se₃ next to no gap, so it has no band edges to line up.", "Spin–orbit coupling may close or invert Bi₂Te₂S's gap, so its edges may be out by a few tenths of an eV.", "The comparison with measurements had no search of the whole zone, and took every spin–orbit shift from r²SCAN, so it doesn't test how the edges of Bi₂Te₂S are found here."], "why_null": "Values of valence_offset_eV, conduction_offset_eV, interface_dipole_eV, alignment, hse06_gap_eV, bare_ionisation_energy_eV and bare_electron_affinity_eV that aren't known to be sound are left out."}, "run_times": ["structure search with the learned potential PET-MAD and D3 (30 atoms): 88 s on 16 vCPUs (AMD EPYC).", "r²SCAN+rVV10 potentials and edges of a bulk crystal in our DFT code, 2 runs (5 atoms): 10 to 14 s each on 16 vCPUs (AMD EPYC, Intel Xeon).", "HSE06 band edges of a bulk crystal in our DFT code, 2 runs (5 atoms): 9 to 16 s each on 16 vCPUs (AMD EPYC).", "r²SCAN+rVV10 relaxation of a slab in our DFT code, 3 runs (15 to 30 atoms): 23 to 65 s each on 16 vCPUs (AMD EPYC, Intel Xeon).", "r²SCAN+rVV10 single point of a slab in our DFT code, 3 runs (15 to 30 atoms): 9 to 33 s each on 16 vCPUs (AMD EPYC).", "HSE06 band edges of Bi₂Se₃, at listed points and over the zone, in our DFT code (5 atoms): 15 s on 16 vCPUs (AMD EPYC).", "HSE06 band edges of Bi₂Se₃ over the zone, without and with spin–orbit coupling, each started from r²SCAN, in our DFT code (5 atoms): 351 s on 16 vCPUs (Intel Xeon).", "HSE06 band edges of Bi₂Te₂S, at listed points and over the zone, in our DFT code (5 atoms): 21 s on 16 vCPUs (Intel Xeon).", "HSE06 band edges of Bi₂Te₂S over the zone, without and with spin–orbit coupling, each started from r²SCAN, in our DFT code (5 atoms): 418 s on 16 vCPUs (Intel Xeon)."]}